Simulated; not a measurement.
{"series": "Local modes of Ti_Hf–O_i in monoclinic HfO₂, by charge", "what_changes": "the charge", "about": "These values are gathered from the members' own records, and the series may have further members that aren't given here. A pair of members is compared in the methods that have both. The methods disagree on it if two put it in opposite orders, each by more than any stated margin, and it's otherwise too close to tell if one is within that margin. Signs are counted likewise. A percentage is null where the mean size is within the margin. Agreement between methods doesn't show that they're right.", "quantities": [{"quantity": "the harmonic wavenumber of the highest local vibrational mode of the defect's light atoms and their neighbours, in cm⁻¹", "methods_and_checks": ["Plane-wave PAW DFT in VASP, by finite displacements, in cells of 64 to 224 sites. Each method relaxes the defect itself, on one fixed lattice. A mode counts as local only outside the host's phonon bands, so a defect with none may still vibrate faster than one whose mode lies in a gap between them. Another method's value is for the mode that is highest in r²SCAN, though it may not be that method's own highest. It's r²SCAN's value times their ratio, which may be from a smaller cell or fewer k-points. A small v is a vacancy. For modes of heavier atoms, r²SCAN passed a check against 45 measured lines in semiconductors, with none in an oxide. It found no mode for one. Its harmonic values of the rest were 2.0% off on average and 9% at worst, and its changes between defects in one host were 8% off, with the right sign in 269 of the 270 that were over 3%. HSE06 was about 2% off, and PBEsol and RPBE 3 to 4% too low."], "members": [{"member": "0", "note": "In r²SCAN it lies 11% above the host's phonon bands. The light atom with the largest share is O (49%), which is nearest to O at 1.48 Å and Hf at 2.17 Å.", "r²SCAN": 908.0, "HSE06": 996.0, "PBEsol": 888.0, "RPBE": 860.0}, {"member": "+1", "note": "In r²SCAN it lies 17% above the host's phonon bands. The light atom with the largest share is O (46%), which is nearest to O at 1.39 Å and Hf at 2.16 Å.", "r²SCAN": 957.0, "HSE06": 1100.0, "PBEsol": 952.0, "RPBE": 912.0}, {"member": "+2", "note": "In r²SCAN it lies 4% above the host's phonon bands, but so near them that the longest longitudinal optical waves, which the cell lacks, may reach it. The light atom with the largest share is O (48%), which is nearest to O at 1.46 Å and O at 1.48 Å.", "r²SCAN": 852.0, "HSE06": 958.0, "PBEsol": 831.0, "RPBE": 804.0}], "agreement": {"margin": 10.0, "all methods": {"on_each_member's_sign": {"agree": 3, "disagree": 0}, "on_each_pair's_order": {"agree": 3, "disagree": 0}}, "HSE06 against r²SCAN": {"on_each_member's_sign": {"agree": 3, "disagree": 0}, "on_each_pair's_order": {"agree": 3, "disagree": 0}, "mean_difference": 112.0, "mean_absolute_difference_as_percent_of_the_mean_size": 12.4, "mean_absolute_difference_in_changes_between_members_as_percent_of_their_mean_size": 52.4}, "PBEsol against r²SCAN": {"on_each_member's_sign": {"agree": 3, "disagree": 0}, "on_each_pair's_order": {"agree": 3, "disagree": 0}, "mean_difference": -15.3, "mean_absolute_difference_as_percent_of_the_mean_size": 1.7, "mean_absolute_difference_in_changes_between_members_as_percent_of_their_mean_size": 15.2}, "RPBE against r²SCAN": {"on_each_member's_sign": {"agree": 3, "disagree": 0}, "on_each_pair's_order": {"agree": 3, "disagree": 0}, "mean_difference": -47.0, "mean_absolute_difference_as_percent_of_the_mean_size": 5.2, "mean_absolute_difference_in_changes_between_members_as_percent_of_their_mean_size": 2.9}}}]}